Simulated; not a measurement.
{"formula": "KHfPS5", "space_group": "C2/m", "property": "Bader charges", "method": {"name": "r²SCAN+rVV10, with Bader's analysis of the density", "program": "our DFT code", "known_error": "In our tests on over 100 crystals, our DFT code's and VASP's mean charges of an element differed by 0.01 e in the median, and by about 0.3 e at most, in perchlorates, where our DFT code's match a calculation with all the electrons."}, "notes": ["Sites are numbered by element in the order of the structure's list, and are given only where an element's atoms differ by 0.05 e or more.", "A Bader charge is not an oxidation state: in a salt it's usually smaller, and in an alloy it also counts how the atoms share the space.", "Our own script averages the atoms' charges, and gives any maximum of the density on a bond between two like atoms of a non-metal or metalloid to those atoms.", "The values leave out spin–orbit coupling.", "The remaining notes are on the crystal's structure and ground state.", "The gap in r²SCAN+rVV10 is typically 20 to 30% too narrow, by our tests."], "structure": {"cell": {"a": 17.888, "b": 7.366, "c": 6.3, "beta": 98.43}, "sites": [["K", "4i", 0.2252, 0, 0.2259], ["Hf", "4g", 0, 0.2274, 0], ["P", "4i", 0.3642, 0, 0.7777], ["S", "4i", 0.0653, 0, 0.8207], ["S", "4i", 0.2522, 0, 0.7389], ["S", "4i", 0.4111, 0, 0.1039], ["S", "8j", 0.0904, 0.275, 0.3477]], "relaxed_in": "r²SCAN+rVV10", "starting_structure": "a guess, made by putting other elements into another crystal's structure, and relaxing or resizing it with learned potentials"}, "values": {"mean_charges_e": {"K": 0.85, "Hf": 2.21, "P": 1.62, "S": -0.94}, "charges_of_unlike_sites_e": {"S1": -1.06, "S2": -0.99, "S3": -0.93, "S4": -0.86}, "mean_basin_volumes_Å3": {"K": 22.8, "Hf": 12.4, "P": 10.2, "S": 32.0}}, "ground_state": {"method": "r²SCAN+rVV10", "program": "our DFT code", "energy_above_hull_meV_per_atom": 0, "magnetic_order": "none"}, "run_times": {"this_property": ["Our DFT code, r²SCAN+rVV10 single point with Bader charges (16 atoms, 96 k-points): 19 s on 16 vCPUs (Intel Xeon)."]}}